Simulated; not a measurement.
{"series": "W clusters on monolayer WSe₂", "what_changes": "the number of atoms", "about": "These values are gathered from the members' own records, and the series may have further members that aren't given here. A pair of members is compared in the methods that have both. The methods disagree on it if two put it in opposite orders, each by more than any stated margin, and it's otherwise too close to tell if one is within that margin. Signs are counted likewise. A percentage is null where the mean size is within the margin. Agreement between methods doesn't show that they're right.", "quantities": [{"quantity": "heaped less flat, for the whole cluster (positive if flat is lower), in eV", "methods_and_checks": ["Slab DFT in our DFT code, on the lowest flat and heaped clusters that a search with learned potentials and DFT found. Each semilocal method relaxed those, and any hybrid's or VASP's values are single points. A positive binding is a gain. One that breaks or much stretches a bond of the slab counts as reacted, and is used only where no other was found, or where most clusters react. A cluster is heaped if an atom sits on top of others, or stands over 1.2 Å above one and clearly further from the slab, so an upright one counts. Any other is called flat, and can be tilted, puckered or even three-dimensional. Either may be a saddle. This method missed our own marks against measurements. In r²SCAN+rVV10, dimers' binding on metals had a median error of 47% (0.09 eV; always guessing the measured median gives 34%), too strong in 6 of 14, with the right sign in 10 of 11 changes over 0.1 eV. Lone atoms' binding, nearly all on metals, had a median error of 26% (0.53 eV; always guessing the measured median gives 15%), too strong in 21 of 26, with the right sign in 48 of 62 changes over 0.1 eV. Whether the flat cluster of six is the lower gave the observed wetting in 50 of 59 pairs, and wrongly said 'wets' in 9 and 'does not wet' in 0, while guessing that metals alone are wetted gets 50. No nitride, silica or passivated face was among these. The search can miss a form's lowest cluster, and the slab, its mesh or a sheet's cell can be too small. A search of twice the effort from another seed, on 25 random pairs whose surface mostly stays intact, ended over 0.1 eV lower for 8 of 129 structures and as much higher for 1 (by at most 1.2 eV, or 11% of that one's binding against free atoms). It found 6 forms that the first hadn't, and missed 3. With a denser mesh (and a metal one layer thicker) or a wider sheet, the binding per atom of 12 clusters of four against free atoms moved by at most 0.09 eV (2%). Heaped less flat moved by at most 0.11 eV (10% of its mean size), but for one case whose new search missed the lowest heap, by 2.0 eV."], "members": [{"member": "2 atoms", "note": "A reacted structure lies 4.5 eV lower in r²SCAN+rVV10. Its own record lists doubts.", "r²SCAN+rVV10": 0.04, "PBEsol": 0.08, "rev-vdW-DF2": 0.11, "HSE06+D3(BJ)": 0.08}, {"member": "3 atoms", "note": "Its own record lists doubts.", "r²SCAN+rVV10": 0.09, "PBEsol": 0.01, "rev-vdW-DF2": 0.14}, {"member": "4 atoms", "note": "Its own record lists doubts.", "r²SCAN+rVV10": -0.75, "PBEsol": -1.16, "rev-vdW-DF2": -0.85, "HSE06+D3(BJ)": -0.64}, {"member": "5 atoms", "note": "Its own record lists doubts.", "r²SCAN+rVV10": -2.46, "PBEsol": -2.57, "rev-vdW-DF2": -2.43}, {"member": "6 atoms", "note": "Its own record lists doubts.", "r²SCAN+rVV10": -3.0, "PBEsol": -3.25, "rev-vdW-DF2": -2.75, "HSE06+D3(BJ)": -2.53}], "agreement": {"margin": 0.05, "all methods": {"on_each_member's_sign": {"agree": 3, "disagree": 0, "too_close_to_tell": 2}, "on_each_pair's_order": {"agree": 9, "disagree": 0, "too_close_to_tell": 1}}, "PBEsol against r²SCAN+rVV10": {"on_each_member's_sign": {"agree": 3, "disagree": 0, "too_close_to_tell": 2}, "on_each_pair's_order": {"agree": 9, "disagree": 0, "too_close_to_tell": 1}, "mean_difference": -0.162, "mean_absolute_difference_as_percent_of_the_mean_size": 14.0, "mean_absolute_difference_in_changes_between_members_as_percent_of_their_mean_size": 12.3}, "rev-vdW-DF2 against r²SCAN+rVV10": {"on_each_member's_sign": {"agree": 4, "disagree": 0, "too_close_to_tell": 1}, "on_each_pair's_order": {"agree": 9, "disagree": 0, "too_close_to_tell": 1}, "mean_difference": 0.06, "mean_absolute_difference_as_percent_of_the_mean_size": 7.9, "mean_absolute_difference_in_changes_between_members_as_percent_of_their_mean_size": 8.5}, "HSE06+D3(BJ) against r²SCAN+rVV10": {"on_each_member's_sign": {"agree": 2, "disagree": 0, "too_close_to_tell": 1}, "on_each_pair's_order": {"agree": 3, "disagree": 0}, "mean_difference": 0.207, "mean_absolute_difference_as_percent_of_the_mean_size": 16.4, "mean_absolute_difference_in_changes_between_members_as_percent_of_their_mean_size": 14.1}}}, {"quantity": "binding of the last atom, against a lone adatom, in eV", "methods_and_checks": ["Slab DFT in our DFT code, on the lowest flat and heaped clusters that a search with learned potentials and DFT found. Each semilocal method relaxed those, and any hybrid's or VASP's values are single points. A positive binding is a gain. One that breaks or much stretches a bond of the slab counts as reacted, and is used only where no other was found, or where most clusters react. A cluster is heaped if an atom sits on top of others, or stands over 1.2 Å above one and clearly further from the slab, so an upright one counts. Any other is called flat, and can be tilted, puckered or even three-dimensional. Either may be a saddle. This method missed our own marks against measurements. In r²SCAN+rVV10, dimers' binding on metals had a median error of 47% (0.09 eV; always guessing the measured median gives 34%), too strong in 6 of 14, with the right sign in 10 of 11 changes over 0.1 eV. Lone atoms' binding, nearly all on metals, had a median error of 26% (0.53 eV; always guessing the measured median gives 15%), too strong in 21 of 26, with the right sign in 48 of 62 changes over 0.1 eV. Whether the flat cluster of six is the lower gave the observed wetting in 50 of 59 pairs, and wrongly said 'wets' in 9 and 'does not wet' in 0, while guessing that metals alone are wetted gets 50. No nitride, silica or passivated face was among these. The search can miss a form's lowest cluster, and the slab, its mesh or a sheet's cell can be too small. A search of twice the effort from another seed, on 25 random pairs whose surface mostly stays intact, ended over 0.1 eV lower for 8 of 129 structures and as much higher for 1 (by at most 1.2 eV, or 11% of that one's binding against free atoms). It found 6 forms that the first hadn't, and missed 3. With a denser mesh (and a metal one layer thicker) or a wider sheet, the binding per atom of 12 clusters of four against free atoms moved by at most 0.09 eV (2%). Heaped less flat moved by at most 0.11 eV (10% of its mean size), but for one case whose new search missed the lowest heap, by 2.0 eV."], "members": [{"member": "2 atoms", "note": "A reacted structure lies 4.5 eV lower in r²SCAN+rVV10. Its own record lists doubts.", "r²SCAN+rVV10": 3.03, "HSE06+D3(BJ)": 2.8}, {"member": "3 atoms", "note": "Its own record lists doubts.", "r²SCAN+rVV10": 4.06}, {"member": "4 atoms", "note": "Its own record lists doubts.", "r²SCAN+rVV10": 4.85}, {"member": "5 atoms", "note": "Its own record lists doubts.", "r²SCAN+rVV10": 4.61}, {"member": "6 atoms", "note": "Its own record lists doubts.", "r²SCAN+rVV10": 5.24}]}, {"quantity": "energy per atom over the bulk metal, in eV", "methods_and_checks": ["Slab DFT in our DFT code, on the lowest flat and heaped clusters that a search with learned potentials and DFT found. Each semilocal method relaxed those, and any hybrid's or VASP's values are single points. A positive binding is a gain. One that breaks or much stretches a bond of the slab counts as reacted, and is used only where no other was found, or where most clusters react. A cluster is heaped if an atom sits on top of others, or stands over 1.2 Å above one and clearly further from the slab, so an upright one counts. Any other is called flat, and can be tilted, puckered or even three-dimensional. Either may be a saddle. This method missed our own marks against measurements. In r²SCAN+rVV10, dimers' binding on metals had a median error of 47% (0.09 eV; always guessing the measured median gives 34%), too strong in 6 of 14, with the right sign in 10 of 11 changes over 0.1 eV. Lone atoms' binding, nearly all on metals, had a median error of 26% (0.53 eV; always guessing the measured median gives 15%), too strong in 21 of 26, with the right sign in 48 of 62 changes over 0.1 eV. Whether the flat cluster of six is the lower gave the observed wetting in 50 of 59 pairs, and wrongly said 'wets' in 9 and 'does not wet' in 0, while guessing that metals alone are wetted gets 50. No nitride, silica or passivated face was among these. The search can miss a form's lowest cluster, and the slab, its mesh or a sheet's cell can be too small. A search of twice the effort from another seed, on 25 random pairs whose surface mostly stays intact, ended over 0.1 eV lower for 8 of 129 structures and as much higher for 1 (by at most 1.2 eV, or 11% of that one's binding against free atoms). It found 6 forms that the first hadn't, and missed 3. With a denser mesh (and a metal one layer thicker) or a wider sheet, the binding per atom of 12 clusters of four against free atoms moved by at most 0.09 eV (2%). Heaped less flat moved by at most 0.11 eV (10% of its mean size), but for one case whose new search missed the lowest heap, by 2.0 eV."], "members": [{"member": "2 atoms", "note": "A reacted structure lies 4.5 eV lower in r²SCAN+rVV10. Its own record lists doubts.", "r²SCAN+rVV10": 5.66, "PBEsol": 5.61}, {"member": "3 atoms", "note": "Its own record lists doubts.", "r²SCAN+rVV10": 4.81, "PBEsol": 4.69, "rev-vdW-DF2": 4.44}, {"member": "4 atoms", "note": "Its own record lists doubts.", "r²SCAN+rVV10": 4.19, "PBEsol": 3.98, "rev-vdW-DF2": 3.85}, {"member": "5 atoms", "note": "Its own record lists doubts.", "r²SCAN+rVV10": 3.86, "PBEsol": 3.71, "rev-vdW-DF2": 3.55}, {"member": "6 atoms", "note": "Its own record lists doubts.", "r²SCAN+rVV10": 3.54, "PBEsol": 3.36, "rev-vdW-DF2": 3.27}]}]}